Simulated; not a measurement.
{"formula": "Ta3PdAg", "space_group": "I4mm", "property": "plasma frequency and Fermi velocity", "method": {"name": "r²SCAN", "program": "The DFT code and BoltzTraP2 26.3.1", "known_error": "In our tests on 28 metals, its plasma frequencies missed the measured ones by 13% in the median and were mostly too high, most of all in the magnets Fe and FeSn, at 1.7 and 2.6 times the measured."}, "notes": ["BoltzTraP2 interpolated the bands from 528 irreducible k-points. The sums over the Fermi surface are at 300 K, without spin–orbit coupling. The plasma frequency is Drude's, unscreened. All electrons are taken to have one mean free path λ, which isn't calculated. Correlations that make electrons heavier are left out."], "values": {"plasma_frequency_eV": 4.24, "rms_fermi_velocity_1e5_m_per_s": 4.75, "resistivity_times_mean_free_path_1e-16_ohm_m2": 13.7, "lowest_plasma_frequency_eV": 2.65, "highest_plasma_frequency_eV": 4.85, "resistivity_times_mean_free_path_along_best_axis_1e-16_ohm_m2": 10.5, "resistivity_times_mean_free_path_along_worst_axis_1e-16_ohm_m2": 34.6}, "structure": {"cell": {"a": 3.323, "c": 15.481}, "sites": [["Ta", "2a", 0, 0, 0], ["Ta", "2a", 0, 0, 0.2045], ["Ta", "2a", 0, 0, 0.5991], ["Pd", "2a", 0, 0, 0.7969], ["Ag", "2a", 0, 0, 0.3961]], "relaxed_in": "r²SCAN", "starting_structure": "a guess, made by putting other elements into a known structure and scaling its cell"}, "ground_state": {"method": "r²SCAN", "program": "dft", "energy_above_hull_meV_per_atom": 79, "magnetic_order": "none"}, "notes_on_the_results": {"notes": ["The plasma frequency is 4.85 eV in the ab plane and 2.65 along c, with a root mean square of 4.24. On their own k-mesh, these sums have 0.52 states per eV and atom at the Fermi level.", "The resistivity times λ is 10.5 × 10⁻¹⁶ Ω m² in the ab plane and 34.6 along c, with a harmonic mean of 13.7."]}, "run_times": {"this_property": ["r²SCAN single point with band energies, 4 runs (5 atoms, 576 k-points): from 14 s (bands at 87 k-points) to 40 s (bands at 320 k-points) on 4 vCPUs (AMD EPYC), summing to 1.8 min.", "r²SCAN single point with band energies (5 atoms, 576 k-points, bands at 528 k-points): 9 s on 16 vCPUs (AMD EPYC).", "BoltzTraP2, band interpolation and Boltzmann transport, 3 runs (5 atoms, 4 bands): from 3 s (87 irreducible k-points) to 6 s (528 irreducible k-points) on 4 vCPUs (AMD EPYC), summing to 12 s.", "Together these used 10 vCPU-minutes."]}}